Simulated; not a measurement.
{"formula": "TaO2At", "space_group": "Cmcm", "property": "band gap", "method": {"name": "HSE06, without phonons or spin–orbit coupling, but for the values that name the coupling", "program": "dft", "known_error": "We have no test on such crystals, and in our tests on other compounds of early transition metals HSE06 was usually wider than the measured gap, mostly an edge of absorption, by 0.4 to 1.0 eV."}, "notes": ["HSE06's band edges were sought on its k-mesh, at points where the ground state's bands lie at or near their edges, and where its own levels pointed to a narrower gap. So a place that symmetry doesn't fix is usually taken from those bands, and is only rough.", "The change that spin–orbit coupling makes to the gap is from HSE06 made self-consistent with it.", "Coordinates of k are in the reciprocal axes of the conventional cell.", "The remaining notes are on the crystal's structure and ground state.", "Nearly all the compounds of At from which the hull is built are copies of like elements' compounds, so a missing competing phase is likelier than usual.", "Spin–orbit coupling, left out unless a result names it, is strong in At. In our r²SCAN tests it raised four astatides' formation energies by 0.2 eV per At atom, lowered KAtF₄'s by as much, and narrowed the astatides' gaps by up to 0.9 eV.", "The ground state's two gaps alone don't show whether spin–orbit coupling has inverted the bands."], "caution": "Some of these results are doubtful; see the notes after them.", "values": {"band_gap_eV": 0.89, "gap_type": "indirect", "valence_top_at": "near k = (0, 1, 0.4)", "conduction_bottom_at": "zone-boundary point k = (0, 1, 0)", "least_direct_gap_eV": 1.32, "least_direct_gap_at": "zone-boundary point k = (0, 1, 0)", "band_gap_with_spin_orbit_eV": 0.81, "gap_type_with_spin_orbit": "direct, or nearly so", "least_direct_gap_with_spin_orbit_eV": 0.81}, "structure": {"cell": {"a": 3.85, "b": 21.5, "c": 3.814}, "sites": [["Ta", "4c", 0, 0.0639, 0.25], ["O", "4c", 0, 0.5706, 0.25], ["O", "4c", 0, 0.9688, 0.25], ["At", "4c", 0, 0.8259, 0.25]], "relaxed_in": "r²SCAN+rVV10", "starting_structure": "a guess, made by putting other elements into another crystal's structure, with its cell estimated from like compounds, by learned potentials and a fit to DFT's volumes"}, "ground_state": {"method": "r²SCAN+rVV10", "program": "dft", "energy_above_hull_meV_per_atom": 0, "band_gap_eV": 0.4, "band_gap_with_spin_orbit_eV": 0.39, "magnetic_order": "none"}, "notes_on_the_results": {"notes": ["In so narrow a gap the coupling may have inverted the bands, which this calculation doesn't check."]}, "run_times": {"this_property": ["HSE06 single point with band energies (8 atoms, 100 k-points, bands at 4 k-points): 26 s on 16 vCPUs (Intel Xeon).", "HSE06 single point (8 atoms, 100 k-points): 13 s on 16 vCPUs (AMD EPYC).", "HSE06+SOC single point (8 atoms, 100 k-points): 17 min on 16 vCPUs (Intel Xeon).", "Together these used 4.8 vCPU-hours."]}}